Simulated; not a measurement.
{"step": "CH3NH2* → CH3* + NH2*", "face": "CoAl(110)", "method": "r²SCAN+rVV10 single points in two plane-wave PAW programs, our DFT code and VASP 6.6.1 (at 600 eV, mostly on its GW or hard potentials, with real-space projectors and from a rough start in RPBE), on a saddle and the minima on its two sides, as rev-vdW-DF2 made them from a learned potential's path. They share the slab of 64 atoms, the k-mesh and the smearing. Both values are without spin, so that they can be compared. rev-vdW-DF2 found no moment at the saddle, though r²SCAN may have a lower, magnetic state. The minima needn't be the lowest states of the reactants and products, and a star marks what is adsorbed. This tests the programs, and says nothing of the functional's own error.", "bonded": {"before": "N to 1 Co", "top": "C to 1 Co; N to 2 Co", "after": "C to 2 Co; H to 1 Co; N to 2 Co"}, "top_above_the_minimum_before_it_eV": {"our DFT code": 2.182, "VASP": 2.185, "difference": "0.003 eV, 0.1% of their mean size"}, "top_above_the_minimum_after_it_eV": {"our DFT code": 2.236, "VASP": 2.228, "difference": "0.008 eV, 0.4% of their mean size"}, "run_times": ["r²SCAN+rVV10 single point on a slab in our DFT code, with a search for lower electronic states, 3 runs (71 atoms): 72 to 160 s each on 16 vCPUs (AMD EPYC)."]}